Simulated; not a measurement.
{"material": "amorphous La₄₅Si₃₅Sc₂₀ oxide", "family": "silicate, aluminate and oxynitride glasses", "design": {"Al": 0, "Mg": 0, "Sr": 0, "La": 45, "Y": 0, "Sc": 20, "Ta": 0, "Ti": 0, "nitrogen": 0}, "nominal_atomic_percent": {"La": 16.82, "Si": 13.08, "Sc": 7.48, "O": 62.62}, "method": "One small cell of this glass, which a learned potential quenched from the melt. r²SCAN in the DFT code relaxed the atoms without spin, in a cell whose volume the potential had set, and HSE06 was run on the result. A gap lies between a cell's highest filled and lowest empty levels at Γ, so tail and defect states count. The formation energy is from the elements' crystals and O₂ and N₂ molecules, with no correction. The quench is many orders of magnitude faster than any real melt's, and the glass has no hydrogen or pores, so a deposited film may be denser or lighter. This composition may crystallise or unmix when it is really melted.", "check_against_measurements": "None of these values has been checked against measurements.", "atoms_in_the_cell": {"La": 14, "O": 52, "Sc": 6, "Si": 11}, "shows_crystalline_order": false, "formation_energy_ev_per_atom": -3.453, "r2scan_gap_ev": 4.509, "hse06_gap_ev": 5.648, "relaxation": {"converged": true, "steps": 11, "energy_change_ev": -0.158, "largest_force_left_ev_per_angstrom": 0.021}, "structure_from_the_learned_potential": {"cubic_cell_side_angstrom": 10.606, "positions_angstrom": {"La": [[3.698, 6.872, 8.066], [4.196, 0.069, 8.202], [3.615, 5.6, 1.293], [1.667, 9.062, 5.783], [9.067, 3.645, 3.813], [10.326, 0.148, 2.881], [6.276, 5.498, 5.895], [7.494, 4.922, 10.329], [3.877, 1.566, 4.551], [3.521, 9.717, 1.614], [0.221, 8.371, 9.624], [8.185, 1.045, 9.57], [8.4, 0.104, 5.731], [7.582, 7.413, 3.046]], "O": [[7.423, 1.162, 1.115], [7.955, 9.022, 9.701], [2.208, 3.173, 5.315], [5.067, 0.077, 10.425], [3.656, 9.323, 4.058], [2.757, 3.556, 2.532], [5.869, 10.411, 4.916], [7.009, 10.355, 7.718], [9.147, 4.428, 1.379], [6.746, 6.691, 0.892], [8.873, 3.543, 8.927], [10.384, 0.32, 10.265], [9.963, 6.41, 7.488], [5.673, 3.819, 1.598], [0.187, 0.577, 5.106], [2.57, 0.54, 6.479], [7.151, 4.988, 3.507], [10.552, 3.941, 6.799], [0.202, 2.564, 2.686], [8.602, 6.642, 5.177], [8.258, 1.552, 3.863], [1.232, 2.029, 8.642], [3.997, 5.716, 6.127], [0.636, 8.634, 3.695], [4.938, 1.04, 2.497], [6.02, 9.11, 2.074], [9.804, 8.826, 6.473], [10.296, 6.501, 2.348], [4.531, 2.402, 7.695], [2.337, 10.49, 9.912], [8.019, 3.829, 6.271], [2.221, 6.517, 3.025], [5.93, 7.738, 4.753], [6.199, 2.807, 9.662], [1.58, 2.218, 0.47], [4.222, 8.82, 6.497], [1.271, 6.053, 5.67], [4.063, 7.65, 0.295], [1.822, 8.234, 8.053], [5.605, 8.347, 8.736], [5.49, 3.245, 4.407], [7.657, 7.653, 7.346], [1.14, 5.015, 0.526], [5.685, 4.951, 8.309], [4.6, 5.418, 3.395], [8.415, 9.563, 3.439], [1.246, 8.336, 1.219], [9.657, 6.442, 10.374], [3.743, 3.957, 9.762], [1.655, 5.302, 8.24], [9.361, 1.701, 7.217], [2.152, 0.906, 2.631]], "Sc": [[5.567, 1.828, 0.791], [5.979, 8.397, 0.225], [1.07, 1.897, 6.405], [2.817, 5.071, 4.641], [6.825, 0.213, 2.902], [1.747, 3.822, 9.59]], "Si": [[9.071, 7.391, 6.504], [5.721, 4.254, 3.167], [1.712, 2.416, 2.144], [5.003, 3.515, 8.743], [9.084, 3.312, 7.348], [1.219, 1.022, 9.946], [7.09, 8.839, 8.322], [1.002, 7.495, 2.615], [4.959, 9.01, 5.026], [10.257, 5.542, 0.974], [0.616, 5.464, 7.001]]}}, "structure_relaxed_by_dft": {"cubic_cell_side_angstrom": 10.606, "positions_angstrom": {"La": [[3.71, 6.868, 8.031], [4.142, 0.04, 8.267], [3.651, 5.651, 1.286], [1.653, 9.08, 5.736], [9.11, 3.698, 3.827], [10.301, 0.198, 2.864], [6.273, 5.445, 5.888], [7.505, 4.942, 10.311], [3.904, 1.566, 4.596], [3.505, 9.74, 1.644], [0.223, 8.403, 9.608], [8.156, 1.07, 9.559], [8.392, 0.08, 5.722], [7.543, 7.437, 3.054]], "O": [[7.375, 1.148, 1.114], [7.977, 9.018, 9.741], [2.225, 3.132, 5.308], [4.995, 0.097, 10.461], [3.672, 9.355, 4.084], [2.782, 3.585, 2.591], [5.891, 10.419, 4.95], [7.055, 10.302, 7.733], [9.175, 4.412, 1.322], [6.643, 6.668, 0.881], [8.847, 3.53, 8.875], [10.351, 0.418, 10.315], [9.995, 6.356, 7.455], [5.668, 3.829, 1.599], [0.207, 0.525, 5.127], [2.559, 0.542, 6.498], [7.167, 4.974, 3.497], [10.534, 3.879, 6.72], [0.228, 2.607, 2.711], [8.581, 6.617, 5.195], [8.317, 1.582, 3.837], [1.25, 2.064, 8.665], [3.971, 5.706, 6.092], [0.623, 8.649, 3.655], [4.951, 1.038, 2.523], [6.038, 9.115, 2.089], [9.786, 8.791, 6.516], [10.317, 6.455, 2.36], [4.547, 2.368, 7.707], [2.259, 10.492, 9.932], [8.004, 3.759, 6.233], [2.257, 6.585, 2.994], [5.94, 7.753, 4.79], [6.194, 2.804, 9.686], [1.634, 2.262, 0.491], [4.219, 8.827, 6.514], [1.22, 5.949, 5.566], [4.027, 7.717, 0.304], [1.849, 8.226, 8.05], [5.63, 8.324, 8.77], [5.44, 3.317, 4.414], [7.678, 7.573, 7.429], [1.171, 5.053, 0.5], [5.708, 4.924, 8.267], [4.635, 5.49, 3.371], [8.403, 9.57, 3.47], [1.197, 8.321, 1.179], [9.655, 6.464, 10.384], [3.767, 4.015, 9.735], [1.666, 5.238, 8.147], [9.374, 1.654, 7.223], [2.152, 0.937, 2.659]], "Sc": [[5.535, 1.84, 0.82], [5.942, 8.388, 0.239], [1.086, 1.884, 6.405], [2.816, 5.03, 4.604], [6.818, 0.218, 2.907], [1.781, 3.851, 9.573]], "Si": [[9.064, 7.348, 6.529], [5.717, 4.289, 3.152], [1.739, 2.45, 2.178], [5.029, 3.5, 8.731], [9.08, 3.26, 7.311], [1.196, 1.078, 9.979], [7.123, 8.803, 8.368], [0.986, 7.501, 2.59], [4.967, 9.025, 5.052], [10.274, 5.545, 0.958], [0.609, 5.394, 6.93]]}}, "run_times": ["a learned potential's quench at 7 K/ps in LAMMPS, 4 melts to a run, 4 runs (396 to 404 atoms): 3,531 to 3,586 s each on 4 vCPUs (AMD EPYC).", "a learned potential's quench of 6 small cells in LAMMPS (83 atoms): 245 s on 4 vCPUs (AMD EPYC).", "r²SCAN relaxation, 6 runs (80 to 83 atoms): 42 to 220 s each on 16 vCPUs (AMD EPYC, Intel Xeon).", "r²SCAN single point, 6 runs (80 to 83 atoms): 8 to 19 s each on 16 vCPUs (AMD EPYC, Intel Xeon).", "HSE06 single point, 6 runs (80 to 83 atoms): 63 to 253 s each on 16 vCPUs (AMD EPYC, Intel Xeon)."]}